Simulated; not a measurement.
{"subject": "Diffusion of Ga along the (10-11)[1-210] symmetric tilt boundary of Ru (hcp)", "series": ["Solutes and the host's own atoms diffusing along the (10-11)[1-210] symmetric tilt boundary of Ru (hcp), in which the moving element changes", "Diffusion of Ga along grain boundaries of Ru (hcp), in which the boundary changes", "Diffusion of Ga along the (10-11)[1-210] symmetric tilt boundary of metals, in which the host changes"], "method": "Plane-wave PAW r²SCAN in our DFT code, at a cutoff of 450 eV, with no spin–orbit coupling, zero-point energy, tunnelling or entropy. The periodic cell has 140 sites and one defect, 8.3 Å from its images. Its size is fixed, as are the atoms at its second boundary, 14.4 Å away. The perfect crystal's cell has 96 sites, and meshes that are about as dense. A learned potential proposed the defect's forms and the hops between them, some of several atoms at once, within about 4.5 Å of the boundary. An optimiser of ours then relaxed on r²SCAN's forces the forms that might be lowest, and the forms and saddles of the lowest routes, aiming at 0.03 eV/Å, on 6 k-points and with a Gaussian smearing of 0.25 eV. Those runs had no spin. It passed by those of the host's hops that the potential, corrected by the case's DFT results, put about 0.3 eV or more under their route's top. Hops in which atoms pass from site to site in a ring round the cell were left out. Each relaxed hop was traced from end to end, in steps that move no atom by more than about 1 Å, so a short one may have no points but its ends and its top. No frequencies were calculated. Each energy is a single point on 29 k-points, with a search for lower electronic states, extrapolated from a smearing of 0.15 eV. There the program solves a few k-points and interpolates to the rest, and the search's trials take a coarser mesh. The other methods are such single points on r²SCAN's deciding structures, on 29 k-points, scaled to their own volume of Ru: PBEsol (360 eV, lengths × 0.9954) and RPBE (360 eV, lengths × 1.0116). Lengths, charges and moments are r²SCAN's. A route is a chain of hops that carries Ga on without end, at least partly along the named direction, and its migration barrier is its highest point over that defect's lowest form. A guest and its vacancy or extra atom travel together, within about half the cell's width, so routes on which they part are left out. Each activation energy counts from the lowest state in its own cell, so where the boundary binds the mover it can have a higher one than the crystal and still carry more. An activation energy adds the cost of forming that defect from the lowest state of Ga in the same cell, with the host's atoms taken from or given to the perfect crystal.", "known_errors": "In random cases without a gap, a second search, twice as hard and on another potential, changed the easiest direction's value by 0.03 eV on average (2% of the mean value), and by over 0.1 eV in 4 of 32, and the other direction's by 0.02 eV on average (1% of the mean value), and by over 0.1 eV in 3 of 32. In tests, mostly of metals' grain boundaries, a new search in a cell of about twice the area changed the easiest direction's value by 0.15 eV on average (8% of the mean value), and by over 0.1 eV in 7 of 12, and the other direction's by 0.13 eV on average (6% of the mean value), and by over 0.1 eV in 3 of 11. One ordered boundary or interface at 0 K isn't a real one, which is more disordered and has many routes.", "lab_check": "This sort missed its lab check, of activation energies in metals. Differences between guests in one metal were off by 0.41 eV, or 148% of their measured size. Differences between metals' self-diffusion were off by 0.50 eV, or 54% of their measured size. Most guests' measurements are of the triple product, which includes segregation, and were compared with the route's top over the guest in the perfect crystal. The median of three of our higher-energy boundaries stood for a polycrystal. Each was taken in its easiest direction, though a real polycrystal needs the harder ones too.", "clean_boundary": {"method": "r²SCAN", "crystal": "hcp", "disorientation_deg": 57.59, "energy_J_m2": 0.591, "excess_volume_A": 0.06, "work_of_separation_J_m2": 5.73, "roomiest_hole_radius_A": 1.89, "roomiest_hole_radius_in_the_bulk_A": 1.89, "repeat_in_coincidence_cells": 1, "found_by": "A search of 1,969 trials on interatomic potentials, ranked by the learned PET-MAD, varied the grains' slide, the boundary's number of atoms and its repeat, at the crystal's composition. r²SCAN relaxed the lowest candidates, and this is the lowest of those that ended soundly, or the simplest that ties with it."}, "in_the_perfect_crystal": [{"defect": "Ga on a site", "searched": {"PET-MAD": {"starts": 5, "forms": 1}, "r²SCAN": {"forms": 1}}, "forms": [{"form": "A", "Ga": {"neighbours_A": {"Ru": [2.67, 2.67, 2.67, 2.67, 2.67, 2.67, 2.73, 2.73, 2.73, 2.73, 2.73, 2.73]}, "next_atom_beyond_those_A": 3.78, "Voronoi_volume_A3": 13.9, "from_the_nearest_Ru_site_A": 0.0, "Bader_charge_e": 0.44}, "over_the_lowest_form_eV": {"r²SCAN": 0.0}}], "lowest_form_over_the_lowest_state_of_Ga_here_eV": {"r²SCAN": 0.0, "PBEsol": 0.0, "RPBE": 0.0}}, {"defect": "Ga in place of Ru, with one Ru vacancy", "searched": {"PET-MAD": {"starts": 40, "forms": 10, "paths": 31}, "r²SCAN": {"forms": 4, "paths": 2, "further_tops_looked_at": 3}}, "forms": [{"form": "A", "Ga": {"neighbours_A": {"Ru": [2.63, 2.63, 2.66, 2.67, 2.7, 2.71, 2.72, 2.73, 2.73, 2.77, 2.77]}, "next_atom_beyond_those_A": 3.73, "Voronoi_volume_A3": 15.1, "from_the_nearest_Ru_site_A": 0.08, "Bader_charge_e": 0.41}, "emptiest_Ru_site_before_it_was_emptied": {"neighbours_A": {"Ru": [2.64, 2.64, 2.64, 2.64, 2.64, 2.64, 2.7, 2.7, 2.7, 2.7, 2.7, 2.7]}, "next_atom_beyond_those_A": 3.78, "Voronoi_volume_A3": 13.5}, "nearest_atom_to_that_site_now_A": 2.56, "Ga_to_that_A": 2.56, "over_the_lowest_form_eV": {"r²SCAN": 0.0}}, {"form": "B", "Ga": {"neighbours_A": {"Ru": [2.64, 2.65, 2.66, 2.66, 2.68, 2.69, 2.69, 2.72, 2.74, 2.76, 2.81]}, "next_atom_beyond_those_A": 3.73, "Voronoi_volume_A3": 15.0, "from_the_nearest_Ru_site_A": 0.06, "Bader_charge_e": 0.39}, "emptiest_Ru_site_before_it_was_emptied": {"neighbours_A": {"Ru": [2.64, 2.64, 2.64, 2.64, 2.64, 2.64, 2.7, 2.7, 2.7, 2.7, 2.7, 2.7]}, "next_atom_beyond_those_A": 3.78, "Voronoi_volume_A3": 13.5}, "nearest_atom_to_that_site_now_A": 2.61, "Ga_to_that_A": 2.65, "over_the_lowest_form_eV": {"r²SCAN": 0.08}}], "lowest_form_over_the_lowest_state_of_Ga_here_eV": {"r²SCAN": 2.5, "PBEsol": 2.69, "RPBE": 2.34}, "main_hops": [{"hop": 1, "between_forms": ["A", "A"], "atoms_that_move_A": [["Ga", 2.48]], "Ga_at_the_top": {"neighbours_A": {"Ru": [2.43, 2.43, 2.43, 2.43]}, "next_atom_beyond_those_A": 2.99, "Voronoi_volume_A3": 17.3, "Bader_charge_e": 0.51}, "top_over_its_two_ends_eV": {"r²SCAN": [0.76, 0.76]}, "top_over_the_lowest_form_eV": {"r²SCAN": 0.76}}, {"hop": 2, "between_forms": ["A", "B"], "atoms_that_move_A": [["Ru", 2.64]], "Ru_at_the_top": {"neighbours_A": {"Ru": [2.43, 2.45, 2.47], "Ga": [2.49]}, "next_atom_beyond_those_A": 2.93, "Voronoi_volume_A3": 17.3, "Bader_charge_e": -0.02}, "top_over_its_two_ends_eV": {"r²SCAN": [2.16, 2.09]}, "top_over_the_lowest_form_eV": {"r²SCAN": 2.16}}], "lowest_route_in_any_direction": {"hops_in_a_repeat": 6, "repeat_A": 4.26, "highest_hop": 2, "migration_barrier_eV": {"r²SCAN": 2.16, "PBEsol": 2.24, "RPBE": 2.02}}}, {"defect": "Ga as an interstitial, or on a site beside an interstitial Ru atom", "not_calculated": "The learned potential put this defect's forms, and any routes that it found, over 1 eV above another's."}], "at_the_boundary": [{"defect": "Ga on a site", "searched": {"PET-MAD": {"starts": 22, "forms": 6}, "r²SCAN": {"forms": 2}}, "forms": [{"form": "A", "Ga": {"height_A": 0.0, "neighbours_A": {"Ru": [2.55, 2.56, 2.62, 2.62, 2.62, 2.62, 2.63, 2.67, 2.67, 2.71, 2.71]}, "next_atom_beyond_those_A": 3.71, "Voronoi_volume_A3": 13.3, "from_the_nearest_Ru_site_A": 0.07, "Bader_charge_e": 0.39}, "over_the_lowest_form_eV": {"r²SCAN": 0.0}}], "lowest_form_over_the_lowest_state_of_Ga_here_eV": {"r²SCAN": 0.0, "PBEsol": 0.0, "RPBE": 0.0}}, {"defect": "Ga in place of Ru, with one Ru vacancy", "searched": {"PET-MAD": {"starts": 134, "forms": 108, "paths": 318}, "r²SCAN": {"forms": 10, "paths": 10, "further_tops_looked_at": 4}}, "forms": [{"form": "A", "Ga": {"height_A": 0.0, "neighbours_A": {"Ru": [2.52, 2.52, 2.58, 2.58, 2.62, 2.65, 2.67, 2.67, 2.71, 2.78]}, "next_atom_beyond_those_A": 3.57, "Voronoi_volume_A3": 14.4, "from_the_nearest_Ru_site_A": 0.09, "Bader_charge_e": 0.37}, "emptiest_Ru_site_before_it_was_emptied": {"height_A": 0.0, "neighbours_A": {"Ru": [2.53, 2.53, 2.61, 2.61, 2.61, 2.61, 2.62, 2.62, 2.62, 2.7, 2.7]}, "next_atom_beyond_those_A": 3.7, "Voronoi_volume_A3": 13.0}, "nearest_atom_to_that_site_now_A": 2.41, "Ga_to_that_A": 2.62, "over_the_lowest_form_eV": {"r²SCAN": 0.0}}, {"form": "B", "Ga": {"height_A": 1.84, "neighbours_A": {"Ru": [2.59, 2.62, 2.65, 2.68, 2.7, 2.71, 2.74, 2.74, 2.76, 2.79, 2.8]}, "next_atom_beyond_those_A": 3.68, "Voronoi_volume_A3": 15.0, "from_the_nearest_Ru_site_A": 0.11, "Bader_charge_e": 0.38}, "emptiest_Ru_site_before_it_was_emptied": {"height_A": 0.0, "neighbours_A": {"Ru": [2.53, 2.53, 2.61, 2.61, 2.61, 2.61, 2.62, 2.62, 2.62, 2.7, 2.7]}, "next_atom_beyond_those_A": 3.7, "Voronoi_volume_A3": 13.0}, "nearest_atom_to_that_site_now_A": 2.42, "Ga_to_that_A": 2.55, "over_the_lowest_form_eV": {"r²SCAN": 0.24}}, {"form": "C", "Ga": {"height_A": 0.08, "neighbours_A": {"Ru": [2.53, 2.56, 2.6, 2.62, 2.62, 2.63, 2.67, 2.67, 2.73, 2.74]}, "next_atom_beyond_those_A": 3.65, "Voronoi_volume_A3": 14.7, "from_the_nearest_Ru_site_A": 0.16, "Bader_charge_e": 0.37}, "emptiest_Ru_site_before_it_was_emptied": {"height_A": 1.88, "neighbours_A": {"Ru": [2.61, 2.61, 2.61, 2.67, 2.68, 2.68, 2.7, 2.7, 2.72, 2.72, 2.72, 2.72]}, "next_atom_beyond_those_A": 3.76, "Voronoi_volume_A3": 13.6}, "nearest_atom_to_that_site_now_A": 2.47, "Ga_to_that_A": 2.47, "over_the_lowest_form_eV": {"r²SCAN": 0.5}}, {"form": "D", "Ga": {"height_A": 0.01, "neighbours_A": {"Ru": [2.53, 2.56, 2.62, 2.62, 2.62, 2.64, 2.66, 2.66, 2.67, 2.71, 2.71]}, "next_atom_beyond_those_A": 3.69, "Voronoi_volume_A3": 13.3, "from_the_nearest_Ru_site_A": 0.05, "Bader_charge_e": 0.39}, "emptiest_Ru_site_before_it_was_emptied": {"height_A": 2.28, "neighbours_A": {"Ru": [2.53, 2.61, 2.63, 2.63, 2.68, 2.68, 2.68, 2.68, 2.7, 2.7, 2.89, 2.89]}, "next_atom_beyond_those_A": 3.7, "Voronoi_volume_A3": 13.7}, "nearest_atom_to_that_site_now_A": 2.39, "Ga_to_that_A": 4.56, "over_the_lowest_form_eV": {"r²SCAN": 0.58}}, {"form": "E", "Ga": {"height_A": 0.07, "neighbours_A": {"Ru": [2.6, 2.62, 2.64, 2.71, 2.72, 2.76, 2.76, 2.8, 2.85, 2.86, 2.97, 2.98]}, "next_atom_beyond_those_A": 3.65, "Voronoi_volume_A3": 15.5, "from_the_nearest_Ru_site_A": 0.08, "Bader_charge_e": 0.41}, "emptiest_Ru_site_before_it_was_emptied": {"height_A": 1.88, "neighbours_A": {"Ru": [2.61, 2.61, 2.61, 2.67, 2.68, 2.68, 2.7, 2.7, 2.72, 2.72, 2.72, 2.72]}, "next_atom_beyond_those_A": 3.76, "Voronoi_volume_A3": 13.6}, "nearest_atom_to_that_site_now_A": 2.5, "Ga_to_that_A": 2.66, "over_the_lowest_form_eV": {"r²SCAN": 0.98}}, {"form": "F", "Ga": {"height_A": 1.88, "neighbours_A": {"Ru": [2.57, 2.61, 2.62, 2.67, 2.69, 2.7, 2.74, 2.75, 2.76, 2.78, 2.81]}, "next_atom_beyond_those_A": 3.66, "Voronoi_volume_A3": 15.2, "from_the_nearest_Ru_site_A": 0.13, "Bader_charge_e": 0.4}, "emptiest_Ru_site_before_it_was_emptied": {"height_A": 0.0, "neighbours_A": {"Ru": [2.62, 2.62, 2.62, 2.7, 2.7, 2.72, 2.72, 2.72, 2.72, 2.89, 2.89, 2.89, 2.89]}, "next_atom_beyond_those_A": 3.77, "Voronoi_volume_A3": 14.1}, "nearest_atom_to_that_site_now_A": 2.56, "Ga_to_that_A": 2.64, "over_the_lowest_form_eV": {"r²SCAN": 1.09}}], "lowest_form_over_the_lowest_state_of_Ga_here_eV": {"r²SCAN": 1.86, "PBEsol": 2.01, "RPBE": 1.75}, "main_hops": [{"hop": 1, "between_forms": ["C", "B"], "atoms_that_move_A": [["Ga", 2.41]], "Ga_at_the_top": {"height_A": 0.82, "neighbours_A": {"Ru": [2.36, 2.43, 2.45, 2.47, 2.83, 2.93, 2.97, 3.0]}, "next_atom_beyond_those_A": 3.45, "Voronoi_volume_A3": 16.8, "Bader_charge_e": 0.49}, "top_over_its_two_ends_eV": {"r²SCAN": [0.69, 0.95]}, "top_over_the_lowest_form_eV": {"r²SCAN": 1.19}}, {"hop": 2, "between_forms": ["E", "F"], "atoms_that_move_A": [["Ga", 2.58]], "Ga_at_the_top": {"height_A": 1.07, "neighbours_A": {"Ru": [2.41, 2.44, 2.47, 2.47]}, "next_atom_beyond_those_A": 2.87, "Voronoi_volume_A3": 17.5, "Bader_charge_e": 0.49}, "top_over_its_two_ends_eV": {"r²SCAN": [0.68, 0.58]}, "top_over_the_lowest_form_eV": {"r²SCAN": 1.67}}, {"hop": 3, "between_forms": ["D", "D"], "atoms_that_move_A": [["Ru", 2.64]], "Ru_at_the_top": {"height_A": 2.1, "neighbours_A": {"Ru": [2.43, 2.52, 2.54, 2.55, 2.62, 2.65, 2.68, 2.7]}, "next_atom_beyond_those_A": 3.46, "Voronoi_volume_A3": 16.3, "Bader_charge_e": 0.06}, "top_over_its_two_ends_eV": {"r²SCAN": [1.32, 1.32]}, "top_over_the_lowest_form_eV": {"r²SCAN": 1.89}}, {"hop": 4, "between_forms": ["D", "C"], "atoms_that_move_A": [["Ru", 2.51]], "Ru_at_the_top": {"height_A": 1.91, "neighbours_A": {"Ru": [2.49, 2.51, 2.55, 2.55]}, "next_atom_beyond_those_A": 2.85, "Voronoi_volume_A3": 17.2, "Bader_charge_e": 0.04}, "top_over_its_two_ends_eV": {"r²SCAN": [1.35, 1.43]}, "top_over_the_lowest_form_eV": {"r²SCAN": 1.93}}, {"hop": 5, "between_forms": ["B", "F"], "atoms_that_move_A": [["Ru", 2.64]], "Ru_at_the_top": {"height_A": 0.02, "neighbours_A": {"Ru": [2.46, 2.47, 2.48, 2.85, 2.91, 2.97, 2.98, 3.15, 3.17], "Ga": [2.49]}, "next_atom_beyond_those_A": 3.63, "Voronoi_volume_A3": 17.1, "Bader_charge_e": -0.02}, "top_over_its_two_ends_eV": {"r²SCAN": [2.37, 1.53]}, "top_over_the_lowest_form_eV": {"r²SCAN": 2.61}}], "lowest_route_along_[1-210]": {"hops_in_a_repeat": 6, "repeat_A": {"[1-210]": 2.7, "[10-1-2]": 0.0}, "highest_hop": 4, "migration_barrier_eV": {"r²SCAN": 1.93, "PBEsol": 2.01, "RPBE": 1.77}}, "lowest_route_along_[10-1-2]": {"hops_in_a_repeat": 9, "repeat_A": {"[1-210]": 1.35, "[10-1-2]": 4.86}, "highest_hop": 5, "migration_barrier_eV": {"r²SCAN": 2.61, "PBEsol": 2.71, "RPBE": 2.4}}}, {"defect": "Ga as an interstitial, or on a site beside an interstitial Ru atom", "not_calculated": "The learned potential put this defect's forms, and any routes that it found, over 1 eV above another's."}], "result": {"in the perfect crystal": {"carried_in_r²SCAN_by": "Ga in place of Ru, with one Ru vacancy", "activation_energy_eV": {"r²SCAN": 4.66, "PBEsol": 4.93, "RPBE": 4.35}}, "along [1-210]": {"carried_in_r²SCAN_by": "Ga in place of Ru, with one Ru vacancy", "activation_energy_eV": {"r²SCAN": 3.79, "PBEsol": 4.02, "RPBE": 3.52}}, "along [10-1-2]": {"carried_in_r²SCAN_by": "Ga in place of Ru, with one Ru vacancy", "activation_energy_eV": {"r²SCAN": 4.48, "PBEsol": 4.72, "RPBE": 4.15}}, "segregation_energy_eV_negative_if_bound": {"r²SCAN": -0.59, "PBEsol": -0.6, "RPBE": -0.52}, "easiest_top_over_the_lowest_state_in_the_perfect_crystal_eV": {"r²SCAN": 3.2, "PBEsol": 3.42, "RPBE": 3.0}, "easiest_direction_less_the_perfect_crystal_eV": {"r²SCAN": -0.87, "PBEsol": -0.91, "RPBE": -0.83}, "agreement": "The methods agree on the sign. In r²SCAN, PBEsol and RPBE the activation energy is lower along the boundary. They span 0.08 eV, or 9% of the largest.", "with_the_segregation_energy_counted": {"about": "That difference plus the segregation energy is the change in the activation energy of the flux of Ga, while it's dilute and in equilibrium with the perfect crystal. A strongly bound one soon fills its sites, and then gains less.", "easiest_direction_less_the_perfect_crystal_eV": {"r²SCAN": -1.46, "PBEsol": -1.51, "RPBE": -1.35}, "agreement": "The methods agree on the sign. In r²SCAN, PBEsol and RPBE that flux has a lower activation energy along the boundary. They span 0.16 eV, or 11% of the largest."}, "second_code": "On the same structures and the relaxations' k-points, r²SCAN gives the easiest route a migration barrier of 1.95 eV in our DFT code and 1.95 eV in VASP, 0% apart.", "log10_rates": {"about": "The common logarithm of (kT/h) exp(−E/kT), per second, with that activation energy as E. The prefactor is assumed, and entropies and correlation are left out, so it may be off by a few powers of ten.", "at_100_C": {"easiest direction": {"r²SCAN": -38.3, "PBEsol": -41.4, "RPBE": -34.7, "spread": 6.7}, "perfect crystal": {"r²SCAN": -50.0, "PBEsol": -53.7, "RPBE": -45.9, "spread": 7.8}}, "at_400_C": {"easiest direction": {"r²SCAN": -15.2, "PBEsol": -17.0, "RPBE": -13.2, "spread": 3.8}, "perfect crystal": {"r²SCAN": -21.7, "PBEsol": -23.8, "RPBE": -19.4, "spread": 4.4}}}}, "structures": {"of": "Ga in place of Ru, with one Ru vacancy, at the boundary, relaxed in r²SCAN", "cell_A": [[6.7603, -4.8633, 0.0], [6.7603, 4.8633, 0.0], [0.0, 0.0, 28.8611]], "boundary_at_z_A": 14.43, "symbols": "Ru Ru Ru Ru Ru Ru Ru Ru Ru Ru Ru Ru Ru Ru Ru Ru Ru Ru Ru Ru Ru Ru Ru Ru Ru Ru Ru Ru Ru Ru Ru Ru Ru Ru Ru Ru Ru Ru Ru Ru Ru Ru Ru Ru Ru Ru Ru Ru Ru Ru Ru Ru Ru Ru Ru Ru Ru Ru Ru Ru Ru Ru Ru Ru Ru Ru Ru Ru Ru Ru Ru Ru Ru Ru Ru Ru Ru Ru Ru Ru Ru Ru Ru Ru Ru Ru Ru Ru Ru Ru Ru Ru Ru Ru Ru Ru Ru Ru Ru Ru Ru Ru Ru Ru Ru Ru Ru Ru Ru Ru Ru Ru Ru Ru Ru Ru Ru Ru Ru Ru Ru Ru Ru Ru Ru Ru Ru Ru Ru Ru Ru Ru Ru Ru Ru Ru Ru Ru Ga", "lowest_form_A": [[2.03, 2.2, 0.0], [0.68, 4.43, 0.0], [0.68, 0.77, 1.88], [0.68, 0.77, 26.98], [4.73, 2.2, 0.0], [3.38, 4.43, 0.0], [3.38, 0.77, 1.88], [3.38, 0.77, 26.98], [7.44, 2.2, 0.0], [6.08, 4.43, 0.0], [6.08, 0.77, 1.88], [6.08, 0.77, 26.98], [10.14, 2.2, 0.0], [8.79, 4.43, 0.0], [8.79, 0.77, 1.88], [8.79, 0.77, 26.98], [12.84, 2.2, 0.0], [11.49, 4.43, 0.0], [11.49, 0.77, 1.88], [11.49, 0.77, 26.98], [0.67, 3.35, 2.28], [2.03, 1.86, 3.98], [-0.68, 4.47, 4.3], [0.67, 2.98, 6.03], [2.02, 0.74, 6.38], [-0.68, 4.11, 8.09], [0.67, 1.87, 8.44], [2.03, 0.39, 10.15], [-0.7, 3.01, 10.49], [0.68, 1.52, 12.18], [0.67, 4.09, 12.56], [-0.66, 2.69, 14.43], [0.67, 4.08, 16.3], [0.68, 1.52, 16.68], [-0.7, 3.01, 18.37], [2.03, 0.39, 18.71], [0.67, 1.87, 20.42], [-0.68, 4.11, 20.77], [2.02, 0.74, 22.48], [0.67, 2.98, 22.83], [-0.68, 4.47, 24.56], [2.03, 1.85, 24.88], [0.68, 3.34, 26.58], [3.38, 3.35, 2.28], [4.73, 1.85, 3.98], [2.03, 4.47, 4.3], [3.38, 2.99, 6.03], [4.73, 0.74, 6.38], [2.03, 4.11, 8.09], [3.38, 1.86, 8.44], [4.72, 0.38, 10.15], [2.04, 2.98, 10.49], [3.38, 1.5, 12.27], [3.38, 4.08, 12.56], [2.07, 2.7, 14.43], [3.38, 4.08, 16.3], [3.38, 1.5, 16.59], [2.04, 2.98, 18.37], [4.72, 0.38, 18.71], [3.38, 1.86, 20.42], [2.03, 4.11, 20.77], [4.73, 0.74, 22.48], [3.38, 2.99, 22.83], [2.03, 4.47, 24.56], [4.73, 1.85, 24.88], [3.38, 3.34, 26.58], [6.08, 3.34, 2.28], [7.44, 1.86, 3.99], [4.73, 4.47, 4.3], [6.08, 2.98, 6.03], [7.43, 0.74, 6.38], [4.73, 4.11, 8.09], [6.08, 1.87, 8.43], [7.44, 0.38, 10.15], [4.73, 2.99, 10.5], [6.07, 1.5, 12.18], [6.05, 4.09, 12.53], [4.66, 2.65, 14.43], [6.04, 0.42, 14.43], [6.05, 4.09, 16.33], [6.07, 1.5, 16.69], [4.73, 2.99, 18.36], [7.44, 0.38, 18.71], [6.08, 1.87, 20.43], [4.73, 4.11, 20.77], [7.43, 0.74, 22.48], [6.08, 2.98, 22.83], [4.73, 4.47, 24.56], [7.44, 1.85, 24.88], [6.08, 3.34, 26.58], [8.79, 3.34, 2.28], [10.14, 1.86, 3.99], [7.44, 4.47, 4.31], [8.79, 2.98, 6.03], [10.14, 0.74, 6.38], [7.44, 4.12, 8.09], [8.79, 1.87, 8.43], [10.14, 0.38, 10.14], [7.45, 3.0, 10.5], [8.79, 1.5, 12.17], [8.82, 4.08, 12.53], [7.45, 2.63, 14.43], [8.78, 0.42, 14.43], [8.82, 4.08, 16.33], [8.79, 1.5, 16.69], [7.45, 3.0, 18.36], [10.14, 0.38, 18.72], [8.79, 1.87, 20.43], [7.44, 4.11, 20.77], [10.14, 0.74, 22.48], [8.79, 2.98, 22.83], [7.44, 4.47, 24.56], [10.14, 1.86, 24.87], [8.79, 3.34, 26.58], [11.49, 3.34, 2.28], [12.84, 1.85, 3.98], [10.14, 4.47, 4.31], [11.49, 2.98, 6.03], [12.84, 0.74, 6.38], [10.14, 4.12, 8.08], [11.49, 1.87, 8.43], [12.84, 0.38, 10.16], [10.12, 3.0, 10.48], [11.49, 1.5, 12.17], [11.48, 4.11, 12.56], [10.14, 2.66, 14.43], [11.5, 0.41, 14.43], [11.48, 4.11, 16.3], [11.49, 1.5, 16.69], [10.12, 3.0, 18.38], [12.84, 0.38, 18.7], [11.49, 1.87, 20.43], [10.14, 4.11, 20.78], [12.84, 0.74, 22.48], [11.49, 2.98, 22.83], [10.14, 4.47, 24.56], [12.84, 1.85, 24.88], [11.49, 3.34, 26.58], [0.76, 0.39, 14.43]], "top_of_the_easiest_route_A": [[2.03, 2.2, 0.0], [0.68, 4.43, 0.0], [0.68, 0.77, 1.88], [0.68, 0.77, 26.98], [4.73, 2.2, 0.0], [3.38, 4.43, 0.0], [3.38, 0.77, 1.88], [3.38, 0.77, 26.98], [7.44, 2.2, 0.0], [6.08, 4.43, 0.0], [6.08, 0.77, 1.88], [6.08, 0.77, 26.98], [10.14, 2.2, 0.0], [8.79, 4.43, 0.0], [8.79, 0.77, 1.88], [8.79, 0.77, 26.98], [12.84, 2.2, 0.0], [11.49, 4.43, 0.0], [11.49, 0.77, 1.88], [11.49, 0.77, 26.98], [0.67, 3.34, 2.28], [2.02, 1.85, 3.98], [-0.68, 4.47, 4.3], [0.68, 2.98, 6.02], [2.03, 0.74, 6.37], [-0.68, 4.09, 8.07], [0.66, 1.86, 8.43], [2.01, 0.37, 10.16], [-0.69, 2.99, 10.47], [0.69, 1.53, 12.15], [0.7, 4.03, 12.58], [-0.65, 2.69, 14.39], [0.67, 4.11, 16.27], [0.69, 1.55, 16.68], [-0.68, 3.0, 18.39], [2.03, 0.39, 18.73], [0.68, 1.87, 20.44], [-0.67, 4.12, 20.78], [2.03, 0.74, 22.49], [0.68, 2.99, 22.84], [-0.67, 4.47, 24.56], [2.03, 1.86, 24.88], [0.68, 3.35, 26.58], [3.38, 3.34, 2.28], [4.73, 1.85, 3.98], [2.02, 4.47, 4.3], [3.37, 2.98, 6.02], [4.73, 0.74, 6.36], [2.0, 4.11, 8.1], [3.37, 1.87, 8.42], [4.73, 0.37, 10.13], [2.02, 2.99, 10.46], [3.43, 1.5, 12.14], [3.43, 4.06, 12.53], [2.0, 2.67, 14.45], [3.37, 0.4, 14.42], [3.38, 4.12, 16.34], [3.38, 1.5, 16.72], [2.03, 3.01, 18.39], [4.74, 0.38, 18.72], [3.38, 1.87, 20.44], [2.03, 4.12, 20.79], [4.73, 0.75, 22.49], [3.38, 2.99, 22.84], [2.03, 4.47, 24.56], [4.73, 1.86, 24.88], [3.38, 3.34, 26.58], [6.08, 3.34, 2.28], [7.43, 1.85, 3.98], [4.73, 4.47, 4.3], [6.08, 2.99, 6.02], [7.43, 0.75, 6.36], [4.73, 4.11, 8.05], [6.08, 1.85, 8.42], [7.42, 0.37, 10.14], [4.7, 3.01, 10.4], [6.0, 2.82, 12.52], [4.68, 2.65, 14.65], [6.06, 0.51, 14.26], [6.08, 4.1, 16.36], [6.09, 1.5, 16.68], [4.75, 3.01, 18.4], [7.44, 0.38, 18.73], [6.09, 1.87, 20.44], [4.74, 4.12, 20.79], [7.44, 0.75, 22.49], [6.09, 2.99, 22.84], [4.74, 4.47, 24.56], [7.44, 1.86, 24.88], [6.08, 3.34, 26.58], [8.79, 3.34, 2.28], [10.14, 1.85, 3.98], [7.43, 4.47, 4.3], [8.78, 2.98, 6.02], [10.13, 0.74, 6.37], [7.43, 4.11, 8.06], [8.78, 1.87, 8.42], [10.14, 0.37, 10.14], [7.43, 3.01, 10.42], [8.73, 1.51, 12.16], [8.77, 4.04, 12.53], [7.52, 2.6, 14.56], [8.83, 0.4, 14.41], [8.83, 4.09, 16.36], [8.79, 1.49, 16.7], [7.44, 3.0, 18.4], [10.15, 0.38, 18.72], [8.79, 1.87, 20.44], [7.44, 4.12, 20.79], [10.14, 0.75, 22.49], [8.79, 2.99, 22.84], [7.44, 4.47, 24.56], [10.14, 1.86, 24.88], [8.79, 3.34, 26.58], [11.49, 3.34, 2.28], [12.84, 1.85, 3.98], [10.14, 4.47, 4.3], [11.48, 2.98, 6.02], [12.84, 0.74, 6.37], [10.15, 4.11, 8.1], [11.49, 1.86, 8.43], [12.83, 0.37, 10.19], [10.12, 2.99, 10.48], [11.49, 1.5, 12.13], [11.45, 4.03, 12.56], [10.16, 2.64, 14.46], [11.56, 0.36, 14.36], [11.51, 4.13, 16.3], [11.5, 1.51, 16.67], [10.14, 3.01, 18.38], [12.85, 0.39, 18.73], [11.5, 1.88, 20.44], [10.15, 4.11, 20.78], [12.85, 0.74, 22.5], [11.5, 2.99, 22.84], [10.14, 4.47, 24.56], [12.85, 1.86, 24.88], [11.49, 3.34, 26.58], [0.65, 0.34, 14.38]]}, "run_times": ["search for forms and paths on the learned potential PET-MAD, 13 runs (95 to 140 atoms): 2 to 2,192 s each on 8 vCPUs (AMD EPYC, Intel Xeon).", "search for forms and paths on the learned potential PET-MAD, 2 runs (139 to 141 atoms): 669 to 2,328 s each on 16 vCPUs (AMD EPYC).", "force constants on the learned potential PET-MAD, from which DFT's optimiser starts, 9 runs (139 to 140 atoms): 37 to 158 s each on 8 vCPUs (AMD EPYC, Intel Xeon).", "r²SCAN relaxations of forms, paths and saddles in our DFT code, 10 runs (139 to 140 atoms): 19 to 71 s each on one H100.", "r²SCAN single point, with a search for lower electronic states, in our DFT code, 12 runs (139 to 140 atoms): 46 to 69 s each on one H100.", "PBEsol stresses of the perfect crystal, for its lattice, in our DFT code (2 atoms): 13 s on 16 vCPUs (AMD EPYC).", "PBEsol single point, with a search for lower electronic states, in our DFT code, 5 runs (139 to 140 atoms): 22 to 26 s each on one H100.", "RPBE stresses of the perfect crystal, for its lattice, in our DFT code (2 atoms): 13 s on 16 vCPUs (AMD EPYC).", "RPBE single point, with a search for lower electronic states, in our DFT code, 5 runs (139 to 140 atoms): 23 to 31 s each on one H100.", "r²SCAN single point, with a search for lower electronic states, in our DFT code (140 atoms): 725 s on 16 vCPUs (AMD EPYC).", "PBEsol single point, with a search for lower electronic states, in our DFT code (140 atoms): 348 s on 16 vCPUs (AMD EPYC).", "RPBE single point, with a search for lower electronic states, in our DFT code (140 atoms): 343 s on 16 vCPUs (AMD EPYC).", "r²SCAN relaxations of forms, paths and saddles in our DFT code, 6 runs (95 to 96 atoms): 231 to 788 s each on 8 vCPUs (AMD EPYC 9755).", "r²SCAN single point, with a search for lower electronic states, in our DFT code, 6 runs (95 to 96 atoms): 676 to 1,631 s each on 8 vCPUs (AMD EPYC, AMD EPYC 9755).", "PBEsol single point, with a search for lower electronic states, in our DFT code, 4 runs (95 to 96 atoms): 238 to 547 s each on 8 vCPUs (AMD EPYC, AMD EPYC 9755).", "RPBE single point, with a search for lower electronic states, in our DFT code, 4 runs (95 to 96 atoms): 251 to 506 s each on 8 vCPUs (AMD EPYC, AMD EPYC 9755)."]}